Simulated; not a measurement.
{"series": "Wet etching by peracetic acid with HF, as an oxidant, with 3 further water molecules: M(OH)₃–M′H₃", "what_changes": "the elements M and M′", "about": "These values are gathered from the members' own records, and the series may have further members that aren't given here. A pair of members is compared in the methods that have both. The methods disagree on it if two put it in opposite orders, each by more than any stated margin, and it's otherwise too close to tell if one is within that margin. Signs are counted likewise. A percentage is null where the mean size is within the margin. Agreement between methods doesn't show that they're right.", "quantities": [{"quantity": "the free-energy barrier at 25 °C, in kJ/mol, as the largest rise from the separate reactants, their complex or an intermediate", "methods_and_checks": ["Each cluster is a free molecule, whose name gives the bond that breaks after a dash, or as atoms 1 and 2 of its SMILES, and one step's rate isn't a film's etch rate. The functionals' values are def2-TZVPD single points by PySCF 2.15.1, in SMD water unless another continuum is named, on B3LYP-D4's structures, which a learned potential proposed, and with B3LYP-D4's vibrations. Any CCSD(T) is Psi4 1.11's DLPNO, with MP2's correction to the basis limit and ωB97M-V's solvation. The separate reactants are the cluster alone, and the etchant with its waters, each at 1 mol/L but for water, which is pure. Every method's barrier is along the path whose top is the lowest found by ωB97M-V, though it may start from a minimum beside that path, and every method's highest free energy is on that same path, which needn't be the lowest by the other methods. These calculations missed their check against measurements. ωB97M-V's barriers are 13 kJ/mol (17%) off on average for molecules in water, and order 49 of 53 clearly different pairs rightly, but its differences are about as far off as the measured ones are large. Against films' etch rates it's 27 kJ/mol (30%) off for Si, Ge and their compounds, and 44 (54%) too low for metals' oxides. It orders only 24 of 35 clear pairs of films rightly, and wrongly makes nitride faster than silica in dilute HF, and Ge slower than Si in H₂O₂.", "In our oxidations by peroxides, ωB97M-V is on average 14 kJ/mol (about 12% of the barrier) above CCSD(T) at 100 highest saddles whose O–O is over 1.7 Å, by up to 49, but on average level with it at 292 shorter ones. So a barrier with a long O–O is probably too high, and its choice between two mechanisms with unlike O–O lengths is unreliable.", "The products' complex is the lowest oxidised form that was found, which may lie further steps beyond the last saddle.", "The etchant's parts start together, and the cost of bringing them together from a dilute bath is left out."], "members": [{"member": "Si(OH)₃–SiH₃", "note": "Oxidation in several steps. Its zero leaves out the coming together of C₂H₄O₃ and HF from a dilute bath, whose free energy is +7 kJ/mol by ωB97M-V at 1 mol/L, from three waters round each.", "ωB97M-V": 81.6, "PBE0-D3(BJ)": 68.3, "r²SCAN-D4": 56.4, "LC-ωPBE-D3(BJ)": 93.3, "ωB97M-V in C-PCM": 86.5}, {"member": "Si(OH)₃–GeH₃", "note": "Oxidation in several steps. Its zero leaves out the coming together of C₂H₄O₃ and HF from a dilute bath, whose free energy is +7 kJ/mol by ωB97M-V at 1 mol/L, from three waters round each.", "ωB97M-V": 85.5, "PBE0-D3(BJ)": 73.5, "r²SCAN-D4": 60.4, "LC-ωPBE-D3(BJ)": 100.8, "ωB97M-V in C-PCM": 89.2}, {"member": "Ge(OH)₃–SiH₃", "note": "Oxidation in several steps. Its zero leaves out the coming together of C₂H₄O₃ and HF from a dilute bath, whose free energy is +7 kJ/mol by ωB97M-V at 1 mol/L, from three waters round each. Its record lists a doubt.", "ωB97M-V": 75.4, "PBE0-D3(BJ)": 63.0, "r²SCAN-D4": 57.2, "LC-ωPBE-D3(BJ)": 79.8, "ωB97M-V in C-PCM": 69.9}, {"member": "Ge(OH)₃–GeH₃", "note": "Oxidation in several steps. Its zero leaves out the coming together of C₂H₄O₃ and HF from a dilute bath, whose free energy is +7 kJ/mol by ωB97M-V at 1 mol/L, from three waters round each.", "ωB97M-V": 95.6, "PBE0-D3(BJ)": 87.0, "LC-ωPBE-D3(BJ)": 123.3, "ωB97M-V in C-PCM": 92.5}]}, {"quantity": "the path's highest free energy above the separate reactants at 25 °C, in kJ/mol", "methods_and_checks": ["Each cluster is a free molecule, whose name gives the bond that breaks after a dash, or as atoms 1 and 2 of its SMILES, and one step's rate isn't a film's etch rate. The functionals' values are def2-TZVPD single points by PySCF 2.15.1, in SMD water unless another continuum is named, on B3LYP-D4's structures, which a learned potential proposed, and with B3LYP-D4's vibrations. Any CCSD(T) is Psi4 1.11's DLPNO, with MP2's correction to the basis limit and ωB97M-V's solvation. The separate reactants are the cluster alone, and the etchant with its waters, each at 1 mol/L but for water, which is pure. Every method's barrier is along the path whose top is the lowest found by ωB97M-V, though it may start from a minimum beside that path, and every method's highest free energy is on that same path, which needn't be the lowest by the other methods. These calculations missed their check against measurements. ωB97M-V's barriers are 13 kJ/mol (17%) off on average for molecules in water, and order 49 of 53 clearly different pairs rightly, but its differences are about as far off as the measured ones are large. Against films' etch rates it's 27 kJ/mol (30%) off for Si, Ge and their compounds, and 44 (54%) too low for metals' oxides. It orders only 24 of 35 clear pairs of films rightly, and wrongly makes nitride faster than silica in dilute HF, and Ge slower than Si in H₂O₂.", "In our oxidations by peroxides, ωB97M-V is on average 14 kJ/mol (about 12% of the barrier) above CCSD(T) at 100 highest saddles whose O–O is over 1.7 Å, by up to 49, but on average level with it at 292 shorter ones. So a barrier with a long O–O is probably too high, and its choice between two mechanisms with unlike O–O lengths is unreliable.", "The products' complex is the lowest oxidised form that was found, which may lie further steps beyond the last saddle.", "The etchant's parts start together, and the cost of bringing them together from a dilute bath is left out."], "members": [{"member": "Si(OH)₃–SiH₃", "ωB97M-V": 81.6, "PBE0-D3(BJ)": 68.3, "r²SCAN-D4": 56.4, "LC-ωPBE-D3(BJ)": 93.3, "ωB97M-V in C-PCM": 86.5}, {"member": "Si(OH)₃–GeH₃", "ωB97M-V": 85.5, "PBE0-D3(BJ)": 73.5, "r²SCAN-D4": 60.4, "LC-ωPBE-D3(BJ)": 100.8, "ωB97M-V in C-PCM": 89.2}, {"member": "Ge(OH)₃–SiH₃", "ωB97M-V": 61.7, "PBE0-D3(BJ)": 63.0, "r²SCAN-D4": 57.2, "LC-ωPBE-D3(BJ)": 74.3, "ωB97M-V in C-PCM": 69.0}, {"member": "Ge(OH)₃–GeH₃", "ωB97M-V": 95.6, "PBE0-D3(BJ)": 87.0, "LC-ωPBE-D3(BJ)": 123.3, "ωB97M-V in C-PCM": 92.5}]}]}